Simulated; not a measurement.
{"formula": "Li4Ra3P4", "space_group": "Immm", "property": "Bader charges", "method": {"name": "r²SCAN, with Bader's analysis of the density", "program": "our DFT code", "known_error": "In our tests on over 100 crystals, our DFT code's and VASP's mean charges of an element differed by 0.01 e in the median, and by about 0.3 e at most, in perchlorates, where our DFT code's match a calculation with all the electrons."}, "notes": ["Sites are numbered by element in the order of the structure's list, and are given only where an element's atoms differ by 0.05 e or more.", "A Bader charge is not an oxidation state: in a salt it's usually smaller, and in an alloy it also counts how the atoms share the space.", "Our own script averages the atoms' charges, and gives any maximum of the density on a bond between two like atoms of a non-metal or metalloid to those atoms.", "The values leave out spin–orbit coupling.", "The remaining notes are on the crystal's structure and ground state.", "Nearly all the compounds of Ra from which the hull is built are copies of like elements' compounds, so a missing competing phase is likelier than usual."], "values": {"mean_charges_e": {"Li": 0.87, "Ra": 1.29, "P": -1.84}, "charges_of_unlike_sites_e": {"Ra1": 1.36, "Ra2": 1.26, "P1": -1.38, "P2": -2.29}, "mean_basin_volumes_Å3": {"Li": 4.1, "Ra": 31.1, "P": 39.7}}, "structure": {"cell": {"a": 4.669, "b": 7.126, "c": 16.146}, "sites": [["Li", "8l", 0, 0.3076, 0.3143], ["Ra", "2a", 0, 0, 0], ["Ra", "4j", 0.5, 0, 0.3709], ["P", "4h", 0, 0.1588, 0.5], ["P", "4i", 0, 0, 0.2128]], "relaxed_in": "r²SCAN", "starting_structure": "a guess, made by putting other elements into another crystal's structure, with its cell estimated from like compounds, by learned potentials and a fit to DFT's volumes"}, "ground_state": {"method": "r²SCAN", "program": "our DFT code", "energy_above_hull_meV_per_atom": 16, "magnetic_order": "none"}, "notes_on_the_results": {"notes": ["The remaining notes are on the crystal's structure and ground state.", "At its size, the gap in r²SCAN is typically 20 to 40% too narrow, by our tests, and can be under half the real one."]}, "run_times": {"this_property": ["Our DFT code, r²SCAN single point with Bader charges (11 atoms, 160 k-points): 21 s on 4 vCPUs (Intel Xeon)."]}}